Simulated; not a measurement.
{"formula": "La12Ir6In", "space_group": "Im-3", "property": "orbital make-up of the electronic states", "method": {"name": "r²SCAN, with Löwdin's projections of the states", "program": "our DFT code", "known_error": "In our tests on 61 crystals, our DFT code and VASP agreed within 0.05 eV on a centre and 1 point on a share nine times in ten, but another choice of orbitals often changes a share by 10 to 60% of itself, and typically moves a centre by 0.1 eV, or by 0.3 for an early metal's d and 0.7 for a metal's p."}, "notes": ["Our DFT code projects the states on free atoms' orbitals, made orthogonal by Löwdin's method, and our own script averages over energy, so counts and shares are approximate.", "A shell's centre is the mean energy of the middle 80% of its filled states, over all its element's atoms, and its marks are the means around their 10% and 90% points. Its count includes its share of the bonds, so a formally empty shell has one too.", "Energies are from the Fermi level, and states are counted down to −12 eV, or −17 for La 5d, In 5s and In 5p. A shell may have gaps between its marks, so its centre is a mean and needn't be a level. Weight in a distant band can pull a mark far out, and the centre too.", "Densities of states are of both spins, and are converged to about 5%, except beside narrow peaks and in dips. Those at the Fermi level are averaged over about 0.1 eV, so beside a steep edge they take in its tail.", "The rest of the states lies in shells that aren't named, such as most elements' outer s, or in no orbital, as between the atoms. Most metals' empty p shells aren't projected on, so their neighbours' counts and shares take in part of that weight.", "The d shell of La is wide enough to take in part of the neighbours' states, so its weight in the filled states and at the Fermi level can be too high.", "The f shell of La is empty in the free atom, so its count is mixed in from other states, and its weight in the filled states and at the Fermi level depends much on the projection.", "These states are calculated without spin–orbit coupling, which would split In 5p and Ir 5d."], "structure": {"cell": {"a": 10.447}, "sites": [["La", "24g", 0, 0.187, 0.3115], ["Ir", "12e", 0.131, 0, 0.5], ["In", "2a", 0, 0, 0]], "relaxed_in": "r²SCAN", "starting_structure": "a guess, made by putting other elements into a known structure and scaling its cell"}, "values": {"filled_shells": {"La 5d": {"electrons_per_atom": 2.1, "centre_eV": -1.89, "lower_mark_eV": -3.8, "upper_mark_eV": -0.2}, "La 4f": {"electrons_per_atom": 0.2, "centre_eV": -1.76, "lower_mark_eV": -3.4, "upper_mark_eV": -0.2}, "Ir 5d": {"electrons_per_atom": 8.0, "centre_eV": -2.6, "lower_mark_eV": -3.6, "upper_mark_eV": -1.3}, "In 5s": {"electrons_per_atom": 1.3, "centre_eV": -5.01, "lower_mark_eV": -5.4, "upper_mark_eV": -2.9}, "In 5p": {"electrons_per_atom": 2.4, "centre_eV": -0.92, "lower_mark_eV": -2.2, "upper_mark_eV": -0.1}}, "states_at_the_fermi_level_per_eV_per_atom": 0.77, "mean_states_per_eV_per_atom_in_ranges_from_the_fermi_level": {"−1.5 to 0 eV": 0.82, "−0.3 to 0 eV": 0.99, "0 to 0.3 eV": 0.67, "0 to 1.5 eV": 1.1}, "shares_at_the_fermi_level_percent": {"La 5d": 55, "Ir 5d": 13, "In 5p": 11, "La 4f": 7, "the rest": 14}, "states_at_the_fermi_level_per_eV_per_atom_of_its_element": {"La 5d": 0.67, "La 4f": 0.08, "Ir 5d": 0.32, "In 5s": 0.004, "In 5p": 1.6}}, "ground_state": {"method": "r²SCAN", "program": "our DFT code", "energy_above_hull_meV_per_atom": 63, "magnetic_order": "none"}, "notes_on_the_results": {"notes": ["Within 1.5 eV of the Fermi level the density of states, per eV and atom and averaged over about 0.1 eV, is highest (1.70) at +1.30 eV. Within 1.5 eV of the Fermi level it is lowest (0.57) at −1.25 eV."]}, "run_times": {"this_property": ["Our DFT code, r²SCAN single point with density of states (19 atoms, 5×5×5 k-mesh, 9×9×9 k-mesh for the density of states): 77 s on 16 vCPUs (Intel Xeon)."]}}